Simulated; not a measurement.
{"formula": "ZnSb2", "space_group": "P2_1/c", "property": "band gap", "method": {"name": "HSE06, without phonons or spin–orbit coupling, but for the values that name the coupling", "program": "dft"}, "notes": ["HSE06's band edges were sought on its k-mesh, at points where the ground state's bands lie at or near their edges, and where its own levels pointed to a narrower gap. So a place that symmetry doesn't fix is usually taken from those bands, and is only rough.", "The change that spin–orbit coupling makes to the gap is from HSE06 made self-consistent with it.", "In our tests on 16 gaps under 4 eV, HSE06 with the coupling was 0.2 eV narrower than measured on average, and it can be 1 eV narrower in an ionic crystal.", "Coordinates of k are in the reciprocal axes of the conventional cell."], "values": {"band_gap_eV": 0.89, "gap_type": "indirect, but nearly direct", "valence_top_at": "near k = (0, 0.33, 0)", "conduction_bottom_at": "Γ", "least_direct_gap_eV": 0.9, "least_direct_gap_at": "Γ", "band_gap_with_spin_orbit_eV": 0.8, "gap_type_with_spin_orbit": "direct, or nearly so", "least_direct_gap_with_spin_orbit_eV": 0.8}, "structure": {"cell": {"a": 10.102, "b": 8.443, "c": 8.788, "beta": 102.55}, "sites": [["Zn", "4e", 0.0888, 0.2488, 0.397], ["Zn", "4e", 0.3857, 0.5993, 0.7217], ["Sb", "4e", 0.0509, 0.7461, 0.3879], ["Sb", "4e", 0.241, 0.5065, 0.9247], ["Sb", "4e", 0.2441, 0.5024, 0.4458], ["Sb", "4e", 0.398, 0.5849, 0.2235]], "relaxed_in": "r²SCAN+rVV10", "starting_structure": "a guess, made by putting other elements into another crystal's structure, and relaxing or resizing it with learned potentials"}, "ground_state": {"method": "r²SCAN+rVV10", "program": "dft", "energy_above_hull_meV_per_atom": 0, "band_gap_eV": 0.54, "band_gap_with_spin_orbit_eV": 0.48, "magnetic_order": "none"}, "notes_on_the_results": {"notes": ["At their nearest, the two edges' k-points lie 0.25 Å⁻¹ apart."], "on_the_method": {"known_error": "In our tests on 27 semiconductors to which it gave under 1 eV, HSE06 missed the measured gap by 0.2 eV on average."}}, "run_times": {"this_property": ["HSE06 single point with band energies (24 atoms, 18 k-points, bands at 4 k-points): 52 s on 32 vCPUs (AMD EPYC).", "HSE06 single point with band energies (24 atoms, 6 k-points, bands at 1 k-point): 32 s on 16 vCPUs (AMD EPYC).", "HSE06+SOC single point with band energies (24 atoms, 6 k-points, bands at 1 k-point): 6.1 min on 32 vCPUs (Intel Xeon).", "Together these used 3.9 vCPU-hours."]}}